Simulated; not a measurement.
{"film": "amorphous InGaZnO₄", "defect": "one H in an oxygen vacancy", "series": "Single H atoms in oxygen vacancies in amorphous InGaZnO₄, from site to site", "method": "Plane-wave PAW DFT in our DFT code, at the one k-point (¼, ¼, ¼) and at the film's own fixed lattice. r²SCAN found the structures, with the middle of a smooth cutoff at 330 eV in the searches and then at 540 eV. HSE06, DD-PBE0 and HISS are single points at those structures, at 510 eV. DD-PBE0 has 1/ε∞ = 0.276 of exact exchange, by the film's calculated ε∞, and HISS is a double range-separated hybrid. An even number of electrons was relaxed without spin, and then tested for a lower magnetic state in r²SCAN, but in the hybrids only at saddles with a narrow gap. \"HSE06, relaxed\" is no single point, but has each structure converged again in HSE06. At each charge DFT relaxed starting structures about the site, and for a full shell that stayed there a learned potential proposed more. The lowest form at the site was taken, which needn't be the lowest in the cell. Where hops were searched, it then settled, step by step, into any lower minimum that it reaches with its electrons kept, either over less than 0.2 eV or, if that minimum is no hop away, by a way no higher than its lowest hop. Values are for the settled form unless they say otherwise. Only forms with the H on metal were searched, and a hydroxyl beside trapped electrons may lie lower. Further electrons count as the defect's if a metal within 4.2 Å of the H has a good share of them, so their trap may be a new bond beside it. Some starts at −1 moved metals or an O by 1 to 3 Å to make room for one, and how fast such a form arises is unknown. The learned potential followed up only the first round of those starts, and only where that gave a new or lower form. A hop moves an O or H by over 1.5 Å to another site, or changes what an H is bonded to. It keeps any trapped electrons at every minimum and saddle on its way, and in r²SCAN has a barrier back of at least 0.15 eV. Its barrier is r²SCAN's highest saddle over the start, with no zero-point energy or correction for images. Where it has several, those within 0.1 eV of that one were tested too, and some lower ones, as where its prefactor is large. Its rate adds the waiting time over any of them that lengthens the wait by a quarter or more in some method. An untested one may still be the slowest. A rate is along that one way, and counts no time in any minimum but the start. A hop's end may fall further. A single hop may be undone, so these aren't the activation energies of diffusion. Climbing-image nudged elastic bands (NEBs) ran towards the likeliest neighbouring minima. A saddle was sought at each hump, and any that converged was relaxed down both sides, until saddles, or NEBs with no hump, joined the two ends, or a few rounds had run. The lowest hops found are given, with each sort of end in turn. Rates are from harmonic transition-state theory with quantum modes and no thermal expansion, times Skodje and Truhlar's tunnelling factor for a parabolic barrier. A prefactor is one saddle's rate divided by exp(−barrier/kT), so it includes the zero-point energy, which the barrier leaves out. Every method's rate has r²SCAN's prefactor, in which any other mode within 15 cm⁻¹ of zero counts as 15. The modes are the whole cell's, at the lower cutoff. Structures and charges are r²SCAN's. In, Ga and Zn count as bonded to O within 2.65, 2.35 and 2.5 Å, and to H within 2.45, 2.2 and 2.25. A bond to O is broken or made if it passes that by 0.15 Å on both sides. Coordinates are in Å from the O, the vacant site, the H or the middle of two H.", "film's_making": "The film is modelled by 8 cubic, periodic and stoichiometric cells of 168 atoms, with no surface and no hydrogen of their own. A learned potential cooled each from a melt, at 10 K/ps from 1,900 to 700 K, at no pressure. r²SCAN relaxed the cells to zero pressure, though a cube keeps a shear stress of about 1 GPa, and aged them: it put a vacancy (neutral, and +2) or a proton at each O, or a hydride beside each metal atom, relaxed, undid that and relaxed again, and kept any form that was over 0.04 eV lower with no O–O or metal–metal bond. A wider search can still find lower ones. A sputtered or ALD film isn't made so, and its structure may differ.", "known_errors": "At 34 sites r²SCAN's search was repeated with twice the effort and another seed. Of their 50 lowest barriers, 37 stayed within 0.05 eV. The rest moved by a median of 24%, and three several-fold, mostly as the defect began in another form. At the full cutoff and with opposite finite differences, 12 hops' r²SCAN prefactors moved by 0.08 of a decade (root mean square; 20%), but the harmonic approximation itself wasn't tested. Converged again in cells eight times as large, in r²SCAN at the lower cutoff, 61 barriers moved by 0.10 eV (root mean square; 12% of their mean), and most where the defect rearranges the film widely. Nine more had saddles whose filled level lay over r²SCAN's conduction edge or within 0.3 eV of it, and at least four of those ionised. Even with their electrons kept at the defect, the nine fell by 25% on average (17% in HSE06 at those structures), and two by over 75%. At the same structures, 31 r²SCAN barriers differed in VASP by 0.05 eV (root mean square; 6%). Against the RPA at the same structures, 36 barriers of defects with H were on average 12% lower in r²SCAN, and 7 to 8% in HSE06 and DD-PBE0, while HISS's scattered by 12%. For 24 of bare vacancies, the root mean square difference was 5% in HSE06 and DD-PBE0, 10% in r²SCAN and 14% in HISS.", "lab_check": "We found no measured barrier or rate that is known to be this defect's, so these values are unchecked. Models of films' anneals and transistors' drift that were built on like calculations have missed their tests against measurements.", "cell": {"atoms": "In24 Ga24 Zn24 O96", "side_Å": 12.92, "film's_density_g/cm³": 5.84}, "site": "cell 3, site 99 (InZn2), an O that was chosen at random, apart from its cell's others", "charges": [{"charge": "+1", "start": {"vacant_O_site_in_the_perfect_film": {"its_metals_(and_how_many_O_each_has)": "Zn at 1.93 Å (4 O), Zn at 2.04 Å (5 O), In at 2.12 Å (5 O)", "Bader_charge_e": -1.29, "electron's_potential_energy_over_the_mean_at_O_eV": 0.63}, "hydrogen_is": "H on metal", "hydrogen": [{"nearest_O_Å": 2.699, "its_metals": "Zn at 1.75 Å (3 O), In at 2.01 Å (4 O)", "Bader_charge_e": -0.46}]}, "search": "36 relaxations at neighbouring places, 37 NEBs and 56 saddles", "ionising": "It can give electrons to the conduction band, as it becomes a hydroxyl. In r²SCAN the lowest such way found has its top 2.05 eV over the start. That is only an upper bound, and has no rate, since the band lies well over its true edge at this k-point.", "hops": [{"hop": "from H on metal to a hydroxyl", "saddles_on_the_way": 1, "H_moves_Å": [2.23], "film's_change": {"furthest_move": "Zn by 0.75 Å", "move_over_0.5_Å": "1 Zn", "bonds_broken": "1 Zn–O", "bonds_made": "1 Zn–O"}, "saddle": {"its_unstable_mode_moves_most": "H", "hydrogen": [{"nearest_O_Å": 1.443, "next_O_Å": 2.51, "between_those_O_Å": 2.88, "nearest_O's_metals": "Zn at 1.99 Å (5 O), Zn at 2.08 Å (4 O), In at 2.16 Å (5 O)", "its_metals": "In at 1.92 Å (4 O)", "Bader_charge_e": -0.02}], "atoms_within_3.5_Å_of_the_moving_H_xyz": "H 0.00 0.00 0.00; O 0.46 -0.08 -1.37; In 0.32 0.82 1.71; Zn -1.09 1.30 -1.51; Zn 1.28 -1.81 -0.83; O 2.27 0.83 0.68; Zn -2.29 -1.28 -0.35; O -2.55 0.62 -0.33; In 1.95 1.48 -1.29; O -1.08 -2.24 -1.36; O 0.16 2.79 -1.45; O -1.64 1.68 2.42; O 1.02 -3.24 0.50", "imaginary_wavenumber_cm⁻¹": 1153}, "end": {"hydrogen_is": "a hydroxyl", "hydrogen": [{"nearest_O_Å": 0.978, "next_O_Å": 2.39, "between_those_O_Å": 2.61, "nearest_O's_metals": "Zn at 2.03 Å (4 O), In at 2.19 Å (5 O), In at 2.46 Å (6 O)", "Bader_charge_e": 0.5}], "trapped_electrons": {"of_the_highest_filled_level": "In with 4 O has 21% (and gains 0.70 e), Zn with 3 O has 9% (and gains 0.23 e)", "closest_of_those_metals": "In–Zn at 3.39 Å, against 3.59 in the perfect film"}}, "end_over_the_start_eV": {"r²SCAN": 0.38, "HSE06": 0.33, "DD-PBE0": 0.37, "HISS": 0.54, "HSE06, relaxed": 0.32}, "barrier_eV": {"r²SCAN": 1.12, "HSE06": 1.16, "DD-PBE0": 1.2, "HISS": 1.37, "HSE06, relaxed": 1.16}, "barrier's_range_across_methods": {"eV": 0.25, "percent_of_their_mean": 21}, "zero-point_change_eV": -0.04, "rates": {"100 °C": {"prefactor_THz": 89.0, "log10_of_the_rate_per_second": {"r²SCAN": -1.2, "HSE06": -1.8, "DD-PBE0": -2.3, "HISS": -4.6, "HSE06, relaxed": -1.7}, "range_in_decades": 3.4, "H's_rate_over_D's": 2.7}, "250 °C": {"prefactor_THz": 43.0, "log10_of_the_rate_per_second": {"r²SCAN": 2.8, "HSE06": 2.4, "DD-PBE0": 2.1, "HISS": 0.4, "HSE06, relaxed": 2.4}, "range_in_decades": 2.4, "H's_rate_over_D's": 1.8}, "400 °C": {"prefactor_THz": 34.0, "log10_of_the_rate_per_second": {"r²SCAN": 5.1, "HSE06": 4.8, "DD-PBE0": 4.5, "HISS": 3.3, "HSE06, relaxed": 4.8}, "range_in_decades": 1.9, "H's_rate_over_D's": 1.6}}}, {"hop": "from H on metal to a hydroxyl", "saddles_on_the_way": 1, "H_moves_Å": [1.3], "film's_change": {"furthest_move": "Zn by 1.08 Å", "move_over_0.5_Å": "1 Zn and 1 O", "bonds_broken": "1 In–O", "bonds_made": "1 Zn–O"}, "saddle": {"its_unstable_mode_moves_most": "H", "hydrogen": [{"nearest_O_Å": 1.322, "next_O_Å": 2.56, "between_those_O_Å": 2.96, "nearest_O's_metals": "Ga at 1.89 Å (4 O), Zn at 1.96 Å (4 O), Zn at 2.07 Å (4 O)", "its_metals": "In at 1.93 Å (4 O)", "Bader_charge_e": 0.1}], "atoms_within_3.5_Å_of_the_moving_H_xyz": "H 0.00 0.00 0.00; O -1.15 0.21 -0.61; In 1.42 0.56 1.18; Zn 0.10 0.96 -2.08; Ga -2.00 0.90 0.93; Zn -1.48 -1.65 -1.16; O -0.58 1.50 1.99; O 1.61 -0.38 -2.27; O -0.02 -2.50 -1.91; Zn 2.29 -1.96 -1.36; O 3.30 0.52 0.10; O 1.26 2.52 -1.99", "imaginary_wavenumber_cm⁻¹": 1166}, "end": {"hydrogen_is": "a hydroxyl", "hydrogen": [{"nearest_O_Å": 1.006, "next_O_Å": 2.65, "between_those_O_Å": 2.92, "nearest_O's_metals": "Ga at 1.94 Å (4 O), Zn at 2.05 Å (4 O), Zn at 2.21 Å (4 O)", "Bader_charge_e": 0.48}], "trapped_electrons": {"of_the_highest_filled_level": "In with 4 O has 19% (and gains 0.67 e)"}}, "end_over_the_start_eV": {"r²SCAN": 1.08, "HSE06": 1.14, "DD-PBE0": 1.22, "HISS": 1.54, "HSE06, relaxed": 1.1}, "barrier_eV": {"r²SCAN": 1.33, "HSE06": 1.37, "DD-PBE0": 1.42, "HISS": 1.65, "HSE06, relaxed": 1.37}, "barrier's_range_across_methods": {"eV": 0.32, "percent_of_their_mean": 22}, "zero-point_change_eV": -0.05, "rates": {"100 °C": {"prefactor_THz": 200.0, "log10_of_the_rate_per_second": {"r²SCAN": -3.7, "HSE06": -4.2, "DD-PBE0": -4.9, "HISS": -8.0, "HSE06, relaxed": -4.1}, "range_in_decades": 4.3, "H's_rate_over_D's": 2.5}, "250 °C": {"prefactor_THz": 98.0, "log10_of_the_rate_per_second": {"r²SCAN": 1.1, "HSE06": 0.8, "DD-PBE0": 0.3, "HISS": -1.9, "HSE06, relaxed": 0.8}, "range_in_decades": 3.0, "H's_rate_over_D's": 1.8}, "400 °C": {"prefactor_THz": 74.0, "log10_of_the_rate_per_second": {"r²SCAN": 3.9, "HSE06": 3.6, "DD-PBE0": 3.2, "HISS": 1.5, "HSE06, relaxed": 3.6}, "range_in_decades": 2.4, "H's_rate_over_D's": 1.6}}, "notes": ["At the end, in r²SCAN, the highest filled level lies over the conduction edge or within 0.3 eV of it, so in a larger cell the band may take its electrons."]}, {"hop": "H moves among the metals", "saddles_on_the_way": 2, "H_moves_Å": [5.56], "film's_change": {"furthest_move": "Zn by 0.86 Å", "move_over_0.5_Å": "2 Zn", "bonds_broken": "1 Zn–O", "bonds_made": "1 Zn–O"}, "saddle": {"its_unstable_mode_moves_most": "H", "hydrogen": [{"nearest_O_Å": 2.243, "its_metals": "Zn at 1.71 Å (4 O), Ga at 1.76 Å (4 O)", "Bader_charge_e": -0.44}], "imaginary_wavenumber_cm⁻¹": 106}, "end": {"hydrogen_is": "H on metal", "hydrogen": [{"nearest_O_Å": 2.267, "its_metals": "Ga at 1.69 Å (4 O), Zn at 1.71 Å (4 O)", "Bader_charge_e": -0.44}]}, "end_over_the_start_eV": {"r²SCAN": 1.71, "HSE06": 1.72, "DD-PBE0": 1.73, "HISS": 1.83}, "barrier's_range_across_methods": {"eV": 0.1, "percent_of_their_mean": 4}, "zero-point_change_eV": 0.03, "rates": {"100 °C": {"prefactor_THz": 7.5, "log10_of_the_rate_per_second": {"r²SCAN": -19.0, "HSE06": -19.0, "DD-PBE0": -19.1, "HISS": -20.3}, "range_in_decades": 1.3, "H's_rate_over_D's": 0.8}, "250 °C": {"prefactor_THz": 11.0, "log10_of_the_rate_per_second": {"r²SCAN": -9.7, "HSE06": -9.7, "DD-PBE0": -9.8, "HISS": -10.6}, "range_in_decades": 0.9, "H's_rate_over_D's": 0.9}, "400 °C": {"prefactor_THz": 13.0, "log10_of_the_rate_per_second": {"r²SCAN": -4.6, "HSE06": -4.6, "DD-PBE0": -4.7, "HISS": -5.3}, "range_in_decades": 0.7, "H's_rate_over_D's": 0.9}}, "notes": ["At the saddle, relaxing in HSE06 led to another structure, with a move of 0.6 Å, so that has no value.", "At the end, relaxing in HSE06 led to another structure, with a move of 1.0 Å, so that has no value."]}]}], "note_on_the_runs": "A run of rough relaxations has up to four, with the time of all and the steps of the longest.", "run_times": ["rough r²SCAN relaxations of a search, in our DFT code, 9 runs (168 atoms): 252 to 403 s each on 8 vCPUs (AMD EPYC).", "rough r²SCAN bands, with their saddles and descents, in our DFT code, 37 runs (168 atoms): 216 to 2,228 s each on 8 vCPUs (AMD EPYC).", "r²SCAN saddle search and single point, in our DFT code, 4 runs (168 atoms): 266 to 319 s each on 8 vCPUs (AMD EPYC).", "single points in HSE06, DD-PBE0, HISS, with the search for lower states, in our DFT code, 6 runs (168 atoms): 39 to 94 s each on one H200.", "HSE06 saddle search and single point, in our DFT code, 3 runs (168 atoms): 27 to 61 s each on one H200.", "r²SCAN relaxation and single point, in our DFT code, 3 runs (168 atoms): 218 to 352 s each on 8 vCPUs (AMD EPYC).", "HSE06 relaxation and single point, in our DFT code, 3 runs (168 atoms): 22 to 27 s each on one H200.", "the whole cell's rough r²SCAN force constants, by finite differences, in our DFT code, 4 runs (168 atoms): 174 to 199 s each on one H200."]}